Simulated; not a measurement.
{"property": "ideal compressive strength", "host": "CdTe", "host_structure": "zinc-blende", "load": "compression along [1 1 1]", "series": ["Ideal strengths of zinc-blende CdTe", "The ideal strength of zinc-blende crystals in compression along [1 1 1]"], "definition": "The crystal is shortened along [1 1 1], which is z, with its atoms and the other five stresses relaxed. The stress and strain along z count as positive in compression. The x axis is along [1 -1 0]. The ideal strength is the first peak of the true stress against the engineering strain, along a path that keeps the cell's periodicity and the symmetry that the load leaves. It is an upper bound for a crystal with no defects, and real ones usually fail far below it.", "method": "r²SCAN, PBEsol and RPBE each relaxed the crystal and followed its own path, in VASP 6.6.1 (a patched build), in a cell of 2 atoms with 3,456 k-points and Gaussian smearing of 0.1 eV. All values are from plane waves to 600 eV and the PAW datasets Cd_GW and Te. Stresses were corrected for the basis's Pulay stress. An optimiser of ours relaxed whatever the load's symmetry leaves free, until what was left should change the stress by about 1% or 0.02 GPa, though a point, even the peak, can be some 6% high where the crystal is about to give way. A fall of under 2% or 0.03 GPa isn't counted as a peak. The peak is the highest calculated point, so its strain can be off by half a step, and its stress can be about 2% low. The runs had no spin, and at the highest stress a start from parallel moments found no lower state. r²SCAN's path was tested near its highest stress, and further back if it was unstable there. The test took the phonons by finite displacements (Phonopy), at the 16 wavevectors of a supercell of 32 atoms with 40 k-points, and long waves in every direction from the elastic constants under that stress. It misses instabilities at other wavevectors, and any that has healed by that strain. Wavevectors are in the conventional cell's reciprocal vectors. Gaps are those on the k-mesh. There is no spin–orbit coupling, zero-point motion or temperature.", "known_errors": "Values of this sort haven't been checked against measurements. In a sample of cases, a finer k-mesh with less smearing moved most peaks by under 1%, but several metals' by up to 7%. Where a curve pauses, the mesh can also decide whether that pause counts as the first peak, and so change the value severalfold. Single points in a second code, our DFT code, on the same structures gave most peak stresses within 2%, and all over 1 GPa within 6%.", "peak_stress_GPa": {"r2SCAN": null, "PBEsol": 8.15, "RPBE": null}, "agreement": "Fewer than two methods gave a value.", "strain_at_the_peak_percent": {"r2SCAN": null, "PBEsol": 25.0, "RPBE": null}, "how_the_path_ends": {"r2SCAN": "The stress hadn't clearly fallen at a strain of 30.0%, where the path was ended. Its highest was 10.1 GPa.", "PBEsol": "The stress passes through a smooth peak.", "RPBE": "The stress hadn't clearly fallen at a strain of 30.0%, where the path was ended. Its highest was 8.85 GPa."}, "earlier_instability": "In r²SCAN the path becomes unstable at about 24.3% strain and 9.31 GPa, which is 92% of its highest stress, by a long elastic wave that runs along about (0, 0.7, 0.7) in x, y and z and moves the atoms along (1, 0, 0). Beyond that the crystal would leave this path. It may fail there, or turn into a less symmetric form that carries more, which wasn't followed.", "unstrained_crystal": {"space_group": "F-43m (216)", "conventional_cell_to_which_the_indices_refer": {"r2SCAN": {"a_ang": 6.554}, "PBEsol": {"a_ang": 6.489}, "RPBE": {"a_ang": 6.717}}, "modulus_under_this_load_from_the_elastic_constants_r2SCAN_GPa": 52, "the_same_from_a_parabola_through_the_path's_first_three_points_r2SCAN_GPa": 51, "structure_r2SCAN": {"cell_ang": [[-2.317, -1.338, 3.784], [2.317, -1.338, 3.784], [0.0, 2.675, 3.784]], "atoms_ang": ["Cd 0.000 0.000 0.000", "Te 0.000 0.000 2.838"]}}, "path_r2SCAN": {"columns": ["strain_percent", "stress_GPa", "energy_meV_per_atom", "volume_change_percent", "strain_along_x_percent", "strain_along_y_percent", "the_Cd–Te_bond_that_stretches_most_ang", "gap_eV"], "rows": ["0.0 | 0.0 | 0.0 | 0.0 | 0.0 | 0.0 | 2.838 | 1.16", "0.8 | 0.41 | 0.4 | -0.3 | 0.2 | 0.2 | 2.836 | 1.14", "2.0 | 1.04 | 2.3 | -0.9 | 0.6 | 0.6 | 2.834 | 1.1", "4.0 | 1.99 | 9.0 | -1.7 | 1.2 | 1.2 | 2.83 | 1.04", "6.0 | 2.91 | 20.1 | -2.6 | 1.8 | 1.8 | 2.828 | 0.99", "8.0 | 3.77 | 35.4 | -3.5 | 2.4 | 2.4 | 2.827 | 0.96", "10.0 | 4.59 | 54.9 | -4.4 | 3.1 | 3.1 | 2.827 | 0.93", "12.0 | 5.36 | 78.3 | -5.4 | 3.7 | 3.7 | 2.828 | 0.85", "14.0 | 6.09 | 105.4 | -6.4 | 4.3 | 4.3 | 2.831 | 0.68", "16.0 | 6.76 | 136.3 | -7.6 | 4.9 | 4.9 | 2.835 | 0.53", "18.0 | 7.43 | 170.8 | -8.8 | 5.5 | 5.5 | 2.84 | 0.39", "20.0 | 8.06 | 208.8 | -10.0 | 6.1 | 6.1 | 2.847 | 0.28", "22.0 | 8.68 | 250.4 | -11.4 | 6.6 | 6.6 | 2.856 | 0.16", "24.0 | 9.25 | 295.2 | -12.8 | 7.1 | 7.1 | 2.867 | 0.0", "26.0 | 9.73 | 343.2 | -14.2 | 7.7 | 7.7 | 2.881 | 0.0", "28.0 | 10.1 | 393.6 | -15.7 | 8.2 | 8.2 | 2.897 | 0.0", "30.0 | 10.1 | 445.7 | -17.2 | 8.7 | 8.7 | 2.917 | 0.0"]}, "tests_of_stability_r2SCAN": {"columns": ["strain_percent", "lowest_phonon", "stiffness_of_the_softest_long_wave_GPa"], "rows": ["16.0 | 0.77 THz at q = (0, 0.5, -0.5) | 4.3", "22.0 | 0.69 THz at q = (0, 0.5, -0.5) | 1.7", "24.0 | 0.59 THz at q = (0, 0.5, -0.5) | 0.2", "26.0 | 0.21i THz at q = (0, 0.5, -0.5) | -1.6"]}, "path_PBEsol_strain_percent_and_stress_GPa": "0.0 0.0; 0.8 0.41; 2.0 1.03; 4.0 1.98; 6.0 2.87; 8.0 3.71; 10.0 4.5; 12.0 5.2; 14.0 5.87; 16.0 6.45; 18.0 7.01; 20.0 7.46; 22.0 7.88; 23.0 7.99; 24.0 8.14; 24.5 8.12; 25.0 8.15; 26.0 8.13; 28.0 7.94", "path_RPBE_strain_percent_and_stress_GPa": "0.0 0.0; 0.8 0.36; 2.0 0.91; 4.0 1.75; 6.0 2.59; 8.0 3.39; 10.0 4.13; 12.0 4.85; 14.0 5.49; 16.0 6.12; 18.0 6.68; 20.0 7.23; 22.0 7.72; 24.0 8.17; 26.0 8.54; 28.0 8.81; 30.0 8.85", "at_the_highest_stress_r2SCAN": {"space_group": "R3m (160)", "stresses_xx_yy_zz_yz_xz_xy_GPa_tension_positive": [-0.01, -0.01, -10.1, 0.0, 0.0, 0.0], "bonds_in_the_cell_with_their_lengths_unstrained_and_here_ang": ["3 Cd–Te: 2.84 to 2.92", "1 Cd–Te: 2.84 to 2.86"], "structure": {"cell_ang": [[-2.52, -1.455, 2.649], [2.52, -1.455, 2.649], [0.0, 2.909, 2.649]], "atoms_ang": ["Cd 0.000 0.000 -0.435", "Te 0.000 0.000 2.421"]}}, "run_times": ["r²SCAN relaxation of the crystal, in VASP (2 atoms): 207 s on 16 vCPUs (AMD EPYC).", "r²SCAN relaxations along the path, in VASP (2 atoms): 1,006 s on 16 vCPUs (AMD EPYC).", "r²SCAN single point at the peak, and a trial of moments, in VASP (2 atoms): 119 s on 16 vCPUs (AMD EPYC).", "HSE06 single point at the peak, in VASP (2 atoms): 107 s on 32 vCPUs (AMD EPYC).", "r²SCAN single point at the peak, in VASP (2 atoms): 22 s on 16 vCPUs (AMD EPYC).", "r²SCAN phonons and stiffness of the unstrained crystal, in VASP (32 atoms): 2,375 s on 32 vCPUs (AMD EPYC).", "r²SCAN phonons and stiffness of the strained crystal, in VASP, 4 runs (32 atoms): 2,176 to 3,864 s each on 32 vCPUs (AMD EPYC).", "PBEsol relaxation of the crystal, in VASP (2 atoms): 34 s on 16 vCPUs (AMD EPYC).", "PBEsol relaxations along the path, in VASP (2 atoms): 562 s on 16 vCPUs (AMD EPYC).", "RPBE relaxation of the crystal, in VASP (2 atoms): 53 s on 16 vCPUs (AMD EPYC).", "RPBE relaxations along the path, in VASP (2 atoms): 446 s on 16 vCPUs (AMD EPYC)."]}